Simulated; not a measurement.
{"formula": "Gd3Pt2Si4", "space_group": "C2/m", "property": "Bader charges", "method": {"name": "r²SCAN, with Bader's analysis of the density", "program": "our DFT code", "known_error": "In our tests on over 100 crystals, our DFT code's and VASP's mean charges of an element differed by 0.01 e in the median, and by about 0.3 e at most, in perchlorates, where our DFT code's match a calculation with all the electrons."}, "notes": ["Sites are numbered by element in the order of the structure's list, and are given only where an element's atoms differ by 0.05 e or more.", "A Bader charge is not an oxidation state: in a salt it's usually smaller, and in an alloy it also counts how the atoms share the space.", "Our own script averages the atoms' charges, and gives any maximum of the density on a bond between two like atoms of a non-metal or metalloid to those atoms.", "Electrons between the atoms, as in an electride, count as an atom's unless the density has a maximum there.", "The values leave out spin–orbit coupling.", "The remaining notes are on the crystal's structure and ground state.", "r²SCAN can choose the wrong magnetic order in a metal."], "caution": "The crystal's structure or ground state is in some doubt; see the notes after the results.", "structure": {"cell": {"a": 10.933, "b": 4.112, "c": 8.206, "beta": 100.75}, "sites": [["Gd", "2a", 0, 0, 0], ["Gd", "4i", 0.3341, 0, 0.3348], ["Pt", "4i", 0.3914, 0, 0.7217], ["Si", "4i", 0.0523, 0, 0.3868], ["Si", "4i", 0.2754, 0, 0.9369]], "relaxed_in": "r²SCAN", "starting_structure": "a guess, made by putting other elements into another crystal's structure, and relaxing or resizing it with learned potentials"}, "values": {"mean_charges_e": {"Gd": 1.66, "Pt": -2.09, "Si": -0.2}, "charges_of_unlike_sites_e": {"Si1": 0.01, "Si2": -0.42}, "mean_basin_volumes_Å3": {"Gd": 17.3, "Pt": 27.4, "Si": 18.6}}, "ground_state": {"method": "r²SCAN", "program": "our DFT code", "energy_above_hull_meV_per_atom": 7, "magnetic_order": "antiferromagnetic", "kind_of_order_is_decided_in_this_method": false}, "notes_on_the_results": {"notes": ["The remaining notes are on the crystal's structure and ground state.", "The magnetic order is undecided, since the lowest states are too close to rank with confidence."]}, "run_times": {"this_property": ["Our DFT code, r²SCAN single point with Bader charges (18 atoms, 240 k-points, spin-polarised): 36 s on 16 vCPUs (AMD EPYC)."]}}